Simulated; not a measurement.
{"material": "P-3m1 Nd₂O₂Se(01-11) on I-42d CdSiAs₂(110)", "family": "junctions of semiconductors and insulators", "design": {"substrate": "CdSiAs2", "film": "Nd2O2Se", "fit": 1}, "method": "One abrupt interface between two stoichiometric slabs in vacuum, at 0 K, with the film strained to the substrate. Indices are on the axes of each space group's standard setting. Each crystal was relaxed beforehand in r²SCAN+rVV10 in VASP. The learned potential PET-MAD ranked its faces and endings, and with D3 chose the arrangement, and but for magnetic metals and some other magnets set the film's thinning and inner displacements and each slab's far face, which DFT holds as they are. r²SCAN+rVV10 in our DFT code (PAW, 480 eV, dipole correction) relaxed up to 6 Å on each side of the interface, and the same atoms of each slab alone, for up to three pairs of endings. The values are those of the pair with the highest work of separation less the cost of its two cuts, which is the potential's less what the bare slabs gain in DFT. Band edges are those of the unstrained bulk crystals in HSE06, plus any spin–orbit shift from r²SCAN in VASP, lined up by the atoms' potentials in each slab's middle, and followed to the interface along any field there.", "check_against_measurements": {"summary": "The valence offsets were compared with published measurements on 103 pairs, whatever face was measured, and the conduction offsets on 40, many of them derived from measured gaps. They were 0.91 and 0.93 eV off (root mean square). Half of the valence offsets were within 0.38 eV, but 19 missed by over 1 eV, and the worst by 3.9 eV. Sorted afterwards, those with a face that is said to be made neutral by a partly filled plane, or with a warning of a field, did no better than predicting no change, and those with a gap of over 6 eV were about 1.2 eV off. The work and the dipole are unchecked. About a fifth of the library was added after this comparison: most of its magnets, ordered alloys and semimetals, every crystal of over 24 atoms, and those with Pr, Nd or a noble gas.", "properties": {"valence offset": {"bar": "missed, with a mean error in a change of 0.92 eV, against a bar of 0.35 and 1.76 for predicting no change", "least_change_taken_as_resolved": "0.95 eV"}, "conduction offset": {"bar": "missed, with a mean error in a change of 0.70 eV, against a bar of 0.35 and 1.42 for predicting no change", "least_change_taken_as_resolved": "0.95 eV"}}}, "known_limit": "Our DFT code often warns that a k-mesh, which is shifted off Γ, lacks the crystal's symmetry. For 107 bulk crystals with that warning, the HSE06 gaps were within 0.1 eV of VASP's. Its effect on the slabs is untested.", "warnings": ["The 4f electrons of Nd are held in the core, as for a trivalent atom, by pslibrary's PAW files with an added f projector that was set by agreement with VASP.", "In real Nd₂O₂Se, 4f levels can lie inside this gap, which may then be narrower, and neither code has them.", "Nothing tests how far the two crystals would react in time, or whether this interface could be grown. Other faces, endings or oxygen contents can give very different values."], "substrate": {"formula": "CdSiAs2", "space_group": "I-42d", "lattice_lengths_A": [5.9, 5.9, 10.918], "face": "(110)", "cells_in_the_ending": 1, "outer_planes_before_relaxing": "CdSiAs, As at 0.3 Å, CdSiAs at 2.2 Å, As at 2.4 Å", "on_the_relaxed_bare_face": "each element's outermost atom lies at a depth of 0.0 Å for As, 0.9 Å for Cd and 1.0 Å for Si", "hse06_gap_eV": 1.45, "r2scan_rvv10_gap_without_spin_orbit_coupling_eV": 1.13, "spin_orbit_coupling_included": true, "bare_ionisation_energy_eV": 5.32, "bare_electron_affinity_eV": 3.87}, "film": {"formula": "Nd2O2Se", "space_group": "P-3m1", "lattice_lengths_A": [3.991, 3.991, 7.023], "face": "(01-11)", "cells_in_the_ending": 1, "outer_planes_before_relaxing": "O, Nd₂Se at 0.9 Å, O at 1.8 Å", "on_the_relaxed_bare_face": "each element's outermost atom lies at a depth of 0.0 Å for O, 0.4 Å for Se and 0.4 Å for Nd", "note": "The lattice lengths are the unstrained crystal's, and the bare levels the strained film's.", "hse06_gap_eV": 2.98, "r2scan_rvv10_gap_without_spin_orbit_coupling_eV": 2.46, "spin_orbit_coupling_included": true, "bare_ionisation_energy_eV": 5.12, "bare_electron_affinity_eV": 2.14}, "fit": "4 cells of Nd₂O₂Se(01-11) on 3 of CdSiAs₂(110), with [2-1-10] along [1-10], in 136.6 Å² and 252 atoms; the film is strained by +4.6% and +4.5% in the plane and −2.9% along its normal", "values": {"valence_offset_eV": -0.88, "conduction_offset_eV": 0.65, "work_of_separation_J_per_m2": 0.66, "shortest_distance_across_A": 1.67, "interface_dipole_eV": -1.08, "alignment": "straddling (type I), with the lower conduction edge in CdSiAs₂ and the higher valence edge in CdSiAs₂"}, "standard_errors": {}, "definitions": {"valence_offset_eV": "The film's valence edge less the substrate's.", "conduction_offset_eV": "The film's conduction edge less the substrate's.", "work_of_separation_J_per_m2": "The energy to part the interface into two relaxed slabs, with the film still strained.", "shortest_distance_across_A": "The shortest distance between an atom of the substrate and one of the film.", "interface_dipole_eV": "How far joining raises the film's levels against the substrate's, from where a common vacuum level puts them."}, "search": ["the learned potential PET-MAD, with D3's dispersion, relaxed 32 placings, and has a work of separation of 0.67 J/m² for this one", "CdSiAs₂ ends, before relaxing and in one cell of its face, in CdSiAs, As at 0.3 Å, CdSiAs at 2.2 Å, As at 2.4 Å", "Nd₂O₂Se ends, before relaxing and in one cell of its face, in O, Nd₂Se at 0.9 Å, O at 1.8 Å", "the potential has no spin, and was given La in place of Nd"], "other_endings": [], "bonding": "shortest distance across 1.67 Å (O–Si, the film's atom first); contacts within 1.17 times their covalent radii and 0.7 Å of both atoms' shortest: O–Si 0.7 per nm² at 1.67 Å, Se–Si 0.7 per nm² at 2.39 Å, Se–Cd 0.7 per nm² at 2.80 Å, Nd–As 5.1 per nm² at 2.95–3.48 Å, Nd–Cd 0.7 per nm² at 3.86 Å", "structure": {"cell_A": [[5.066, 6.629, 0.0], [-15.546, 6.629, 0.0], [0.0, 0.0, 53.76]], "symbols": "As Cd Si As As Cd Si As As Cd Si As As Cd Si As As Cd Si As As Cd Si As As Cd Si As As Cd Si As As Cd Si As As Cd Si As As Cd Si As As Cd Si As As Cd Si As As Cd Si As As Cd Si As As Cd Si As As Cd Si As As Cd Si As As Cd Si As As Cd Si As As Cd Si As As Cd Si As As Cd Si As As Cd Si As As Cd Si As As Cd Si As As Cd Si As As Cd Si As As Cd Si As As Cd Si As As Cd Si As As Cd Si As As Cd Si As O Nd Se Nd O O Nd Se Nd O O Nd Se Nd O O Nd Se Nd O O Nd Se Nd O O Nd Se Nd O O Nd Se Nd O O Nd Se Nd O O Nd Se Nd O O Nd Se Nd O O Nd Se Nd O O Nd Se Nd O O Nd Se Nd O O Nd Se Nd O O Nd Se Nd O O Nd Se Nd O O Nd Se Nd O O Nd Se Nd O O Nd Se Nd O O Nd Se Nd O O Nd Se Nd O O Nd Se Nd O O Nd Se Nd O O Nd Se Nd O", "substrate_atoms": 132, "positions_from_the_learned_potential_A": [[-11.06, 6.02, 6.8], [-6.46, 10.22, 7.69], [-9.18, 6.77, 7.75], [-8.86, 9.07, 7.3], [-9.47, 12.35, 9.18], [-12.01, 6.61, 9.27], [-7.81, 3.35, 9.34], [-4.97, 9.23, 9.6], [-8.43, 9.27, 11.29], [-8.66, 6.65, 11.47], [-6.17, 9.94, 11.48], [-11.12, 5.67, 11.62], [-5.16, 8.98, 13.38], [-9.58, 9.94, 13.55], [-5.24, 6.63, 13.55], [-9.29, 12.56, 13.72], [-10.92, 5.93, 15.47], [-6.14, 9.94, 15.63], [-8.68, 6.63, 15.63], [-8.6, 8.98, 15.8], [-9.5, 12.3, 17.55], [-5.24, 6.63, 17.72], [-9.58, 9.94, 17.72], [-4.96, 9.25, 17.89], [-8.39, 9.25, 19.64], [-8.68, 6.63, 19.81], [-6.14, 9.94, 19.81], [-11.13, 5.67, 19.98], [-5.16, 8.98, 21.72], [-9.58, 9.94, 21.89], [-5.24, 6.63, 21.89], [-9.29, 12.56, 22.06], [-10.95, 5.98, 23.86], [-6.16, 9.97, 23.98], [-8.68, 6.67, 23.96], [-8.65, 9.03, 24.18], [-9.54, 12.27, 26.0], [-12.1, 6.52, 26.24], [-9.69, 9.9, 26.15], [-4.91, 9.31, 26.2], [-8.48, 9.37, 28.08], [-8.94, 6.79, 27.7], [-6.07, 9.84, 28.22], [-11.09, 5.55, 28.48], [2.68, 6.02, 6.8], [2.22, 3.59, 7.69], [4.56, 6.77, 7.75], [-0.19, 2.44, 7.3], [-0.79, 5.72, 9.18], [1.73, 6.61, 9.27], [-9.61, 9.98, 9.34], [-11.84, 9.23, 9.6], [0.25, 2.64, 11.29], [-15.53, 6.65, 11.47], [2.5, 3.31, 11.48], [2.62, 5.67, 11.62], [-12.03, 8.98, 13.38], [-0.9, 3.31, 13.55], [-12.11, 6.63, 13.55], [-0.62, 5.93, 13.72], [2.82, 5.93, 15.47], [2.53, 3.31, 15.63], [5.07, 6.63, 15.63], [0.08, 2.35, 15.8], [-0.82, 5.67, 17.55], [-12.11, 6.63, 17.72], [-0.9, 3.31, 17.72], [-11.83, 9.25, 17.89], [0.28, 2.62, 19.64], [5.07, 6.63, 19.81], [2.53, 3.31, 19.81], [2.61, 5.67, 19.98], [-12.03, 8.98, 21.72], [-0.9, 3.31, 21.89], [-12.11, 6.63, 21.89], [-0.62, 5.93, 22.06], [2.88, 5.87, 23.75], [-12.96, 9.87, 24.09], [-15.51, 6.63, 24.01], [0.1, 2.35, 24.12], [-0.78, 5.66, 25.78], [1.66, 6.62, 25.91], [-0.98, 3.3, 25.99], [-11.96, 9.17, 26.47], [-0.07, 2.66, 28.04], [4.66, 6.54, 28.12], [2.13, 3.47, 28.22], [2.14, 5.79, 28.3], [-4.19, 6.02, 6.8], [-4.65, 3.59, 7.69], [-2.31, 6.77, 7.75], [-1.99, 9.07, 7.3], [-7.66, 5.72, 9.18], [-5.14, 6.61, 9.27], [-0.94, 3.35, 9.34], [-3.17, 2.6, 9.6], [-1.56, 9.27, 11.29], [-1.79, 6.65, 11.47], [-4.37, 3.31, 11.48], [-4.25, 5.67, 11.62], [-3.36, 2.35, 13.38], [-2.71, 9.94, 13.55], [1.63, 6.63, 13.55], [-7.49, 5.93, 13.72], [-4.05, 5.93, 15.47], [-4.34, 3.31, 15.63], [-1.8, 6.63, 15.63], [-1.72, 8.98, 15.8], [-7.69, 5.67, 17.55], [1.63, 6.63, 17.72], [-2.71, 9.94, 17.72], [-3.15, 2.62, 17.89], [-1.52, 9.25, 19.64], [-1.8, 6.63, 19.81], [-4.34, 3.31, 19.81], [-4.26, 5.67, 19.98], [-3.36, 2.35, 21.72], [-2.71, 9.94, 21.89], [1.63, 6.63, 21.89], [-7.49, 5.93, 22.06], [-4.03, 5.89, 23.74], [-4.36, 3.28, 23.98], [-1.82, 6.65, 23.95], [-1.74, 9.0, 24.14], [-7.56, 5.73, 25.8], [-5.1, 6.71, 25.96], [-7.72, 3.38, 26.08], [-3.19, 2.61, 26.22], [-6.44, 3.04, 28.03], [-1.59, 7.04, 27.9], [-4.06, 3.74, 28.11], [-4.03, 6.03, 28.16], [-8.45, 7.59, 46.96], [-8.89, 5.3, 46.5], [-13.38, 8.73, 46.52], [-10.16, 8.89, 46.14], [-10.63, 6.63, 45.4], [-8.46, 4.97, 44.18], [-6.32, 5.97, 43.48], [-10.89, 9.46, 43.3], [-10.21, 6.3, 43.1], [-8.09, 7.3, 42.39], [-5.92, 5.67, 41.06], [-11.54, 10.03, 40.35], [-10.89, 6.83, 40.22], [-7.71, 6.95, 40.08], [-8.09, 4.68, 39.38], [-11.16, 9.67, 38.05], [-11.54, 7.4, 37.34], [-8.36, 7.52, 37.21], [-7.7, 4.32, 37.07], [-13.33, 8.68, 36.36], [-11.17, 7.15, 35.01], [-9.03, 8.11, 34.27], [-8.4, 4.92, 34.19], [-12.85, 8.41, 33.95], [-10.81, 9.52, 33.29], [-8.51, 7.72, 32.03], [-9.18, 5.54, 31.34], [-3.44, 8.86, 31.09], [-10.29, 9.18, 30.96], [-11.01, 7.06, 31.41], [-0.67, 4.27, 46.96], [-1.11, 1.98, 46.5], [-5.6, 5.42, 46.52], [-2.39, 5.58, 46.14], [-2.85, 3.31, 45.4], [-0.69, 1.66, 44.18], [1.46, 2.65, 43.48], [-3.12, 6.14, 43.3], [-2.43, 2.98, 43.1], [-0.32, 3.99, 42.39], [-13.7, 8.99, 41.06], [-3.77, 6.71, 40.35], [-3.12, 3.52, 40.22], [0.07, 3.63, 40.08], [-0.32, 1.36, 39.38], [-3.39, 6.36, 38.05], [-3.77, 4.09, 37.34], [-0.58, 4.21, 37.21], [0.07, 1.01, 37.07], [-5.55, 5.37, 36.36], [-3.45, 3.72, 34.98], [-1.37, 4.71, 34.24], [-0.64, 1.63, 33.96], [-5.26, 5.07, 33.98], [-3.11, 6.06, 33.3], [-1.21, 4.3, 31.78], [-1.56, 2.12, 30.97], [-10.94, 12.5, 30.86], [-2.92, 5.86, 30.93], [-3.51, 3.2, 29.59], [-5.91, 10.9, 46.96], [-6.35, 8.61, 46.5], [-10.84, 12.05, 46.52], [-12.69, 5.58, 46.14], [-8.09, 9.94, 45.4], [-5.93, 8.29, 44.18], [-3.78, 9.28, 43.48], [-13.43, 6.14, 43.3], [-7.67, 9.61, 43.1], [-5.56, 10.62, 42.39], [-3.39, 8.99, 41.06], [-14.08, 6.71, 40.35], [-8.36, 10.15, 40.22], [-5.17, 10.26, 40.08], [-5.55, 7.99, 39.38], [-13.69, 6.36, 38.05], [-9.01, 10.72, 37.34], [-5.82, 10.84, 37.21], [-5.17, 7.64, 37.07], [-10.79, 12.0, 36.36], [-8.65, 10.43, 35.0], [-6.51, 11.41, 34.31], [-5.86, 8.23, 34.19], [-10.37, 11.77, 33.95], [-13.36, 6.18, 33.37], [-5.97, 11.03, 32.11], [-6.54, 8.83, 31.3], [-6.02, 5.54, 31.1], [-12.89, 5.84, 31.01], [-8.34, 10.28, 31.15], [1.86, 7.59, 46.96], [1.42, 5.3, 46.5], [-3.07, 8.73, 46.52], [-4.92, 2.26, 46.14], [-0.32, 6.63, 45.4], [1.85, 4.97, 44.18], [3.99, 5.97, 43.48], [-5.65, 2.83, 43.3], [0.1, 6.3, 43.1], [2.22, 7.3, 42.39], [-11.16, 12.3, 41.06], [-6.3, 3.4, 40.35], [-0.59, 6.83, 40.22], [2.6, 6.95, 40.08], [2.22, 4.68, 39.38], [-5.92, 3.04, 38.05], [-1.24, 7.4, 37.34], [1.95, 7.52, 37.21], [2.6, 4.32, 37.07], [-3.02, 8.68, 36.36], [-0.91, 7.04, 34.98], [1.2, 8.06, 34.24], [1.86, 4.92, 33.98], [-2.71, 8.38, 34.0], [-5.64, 2.73, 33.28], [1.5, 7.82, 31.82], [0.94, 5.53, 31.09], [-13.43, 9.24, 30.44], [-5.52, 2.44, 30.91], [-0.83, 6.78, 30.34]], "relaxed_positions_A": [[-11.06, 6.02, 6.8], [-6.46, 10.22, 7.69], [-9.18, 6.77, 7.75], [-8.86, 9.07, 7.3], [-9.47, 12.35, 9.18], [-12.01, 6.61, 9.27], [-7.81, 3.35, 9.34], [-4.97, 9.23, 9.6], [-8.43, 9.27, 11.29], [-8.66, 6.65, 11.47], [-6.17, 9.94, 11.48], [-11.12, 5.67, 11.62], [-5.16, 8.98, 13.38], [-9.58, 9.94, 13.55], [-5.24, 6.63, 13.55], [-9.29, 12.56, 13.72], [-10.92, 5.93, 15.47], [-6.14, 9.94, 15.63], [-8.68, 6.63, 15.63], [-8.6, 8.98, 15.8], [-9.5, 12.3, 17.55], [-5.24, 6.63, 17.72], [-9.58, 9.94, 17.72], [-4.96, 9.25, 17.89], [-8.39, 9.25, 19.64], [-8.68, 6.63, 19.81], [-6.14, 9.94, 19.81], [-11.13, 5.67, 19.98], [-5.16, 8.98, 21.72], [-9.58, 9.94, 21.89], [-5.24, 6.63, 21.89], [-9.29, 12.56, 22.06], [-10.97, 5.96, 23.87], [-6.22, 9.96, 23.94], [-8.69, 6.65, 23.95], [-8.69, 9.01, 24.2], [-9.61, 12.27, 26.05], [-12.19, 6.57, 26.2], [-9.72, 9.89, 26.16], [-4.81, 9.18, 26.1], [-8.44, 9.3, 28.08], [-8.96, 6.71, 27.67], [-6.29, 10.13, 27.54], [-11.12, 5.51, 28.52], [2.68, 6.02, 6.8], [2.22, 3.59, 7.69], [4.56, 6.77, 7.75], [-0.19, 2.44, 7.3], [-0.79, 5.72, 9.18], [1.73, 6.61, 9.27], [-9.61, 9.98, 9.34], [-11.84, 9.23, 9.6], [0.25, 2.64, 11.29], [-15.53, 6.65, 11.47], [2.5, 3.31, 11.48], [2.62, 5.67, 11.62], [-12.03, 8.98, 13.38], [-0.9, 3.31, 13.55], [-12.11, 6.63, 13.55], [-0.62, 5.93, 13.72], [2.82, 5.93, 15.47], [2.53, 3.31, 15.63], [5.07, 6.63, 15.63], [0.08, 2.35, 15.8], [-0.82, 5.67, 17.55], [-12.11, 6.63, 17.72], [-0.9, 3.31, 17.72], [-11.83, 9.25, 17.89], [0.28, 2.62, 19.64], [5.07, 6.63, 19.81], [2.53, 3.31, 19.81], [2.61, 5.67, 19.98], [-12.03, 8.98, 21.72], [-0.9, 3.31, 21.89], [-12.11, 6.63, 21.89], [-0.62, 5.93, 22.06], [2.87, 5.87, 23.79], [-12.97, 9.87, 24.1], [-15.52, 6.61, 24.01], [0.11, 2.33, 24.14], [-0.74, 5.64, 25.8], [1.67, 6.66, 25.96], [-0.95, 3.3, 26.02], [-11.99, 9.19, 26.55], [-0.1, 2.68, 28.11], [4.57, 6.6, 28.17], [2.1, 3.48, 28.35], [2.06, 5.78, 28.38], [-4.19, 6.02, 6.8], [-4.65, 3.59, 7.69], [-2.31, 6.77, 7.75], [-1.99, 9.07, 7.3], [-7.66, 5.72, 9.18], [-5.14, 6.61, 9.27], [-0.94, 3.35, 9.34], [-3.17, 2.6, 9.6], [-1.56, 9.27, 11.29], [-1.79, 6.65, 11.47], [-4.37, 3.31, 11.48], [-4.25, 5.67, 11.62], [-3.36, 2.35, 13.38], [-2.71, 9.94, 13.55], [1.63, 6.63, 13.55], [-7.49, 5.93, 13.72], [-4.05, 5.93, 15.47], [-4.34, 3.31, 15.63], [-1.8, 6.63, 15.63], [-1.72, 8.98, 15.8], [-7.69, 5.67, 17.55], [1.63, 6.63, 17.72], [-2.71, 9.94, 17.72], [-3.15, 2.62, 17.89], [-1.52, 9.25, 19.64], [-1.8, 6.63, 19.81], [-4.34, 3.31, 19.81], [-4.26, 5.67, 19.98], [-3.36, 2.35, 21.72], [-2.71, 9.94, 21.89], [1.63, 6.63, 21.89], [-7.49, 5.93, 22.06], [-4.0, 5.87, 23.72], [-4.33, 3.26, 24.01], [-1.79, 6.61, 23.96], [-1.71, 8.97, 24.12], [-7.56, 5.7, 25.77], [-5.08, 6.55, 25.96], [-7.62, 3.37, 26.07], [-3.16, 2.64, 26.26], [-6.4, 3.02, 28.03], [-1.63, 7.02, 27.88], [-4.06, 3.75, 28.15], [-4.06, 6.05, 28.23], [-8.53, 7.76, 46.84], [-8.97, 5.46, 46.38], [-13.46, 8.9, 46.4], [-10.25, 9.06, 46.01], [-10.71, 6.79, 45.28], [-8.55, 5.14, 44.06], [-6.41, 6.13, 43.35], [-10.98, 9.62, 43.18], [-10.29, 6.46, 42.98], [-8.18, 7.47, 42.26], [-6.01, 5.84, 40.94], [-11.63, 10.19, 40.23], [-10.98, 7.0, 40.1], [-7.79, 7.11, 39.96], [-8.18, 4.84, 39.25], [-11.25, 9.84, 37.93], [-11.63, 7.57, 37.22], [-8.44, 7.69, 37.08], [-7.79, 4.49, 36.95], [-13.41, 8.85, 36.24], [-11.22, 7.3, 34.95], [-9.11, 8.29, 34.26], [-8.46, 5.08, 34.15], [-12.93, 8.59, 33.93], [-10.87, 9.65, 33.27], [-8.57, 7.9, 32.07], [-9.16, 5.69, 31.38], [-3.53, 9.03, 31.06], [-10.3, 9.32, 31.03], [-10.9, 7.14, 30.98], [-0.76, 4.44, 46.84], [-1.2, 2.15, 46.38], [-5.69, 5.58, 46.4], [-2.48, 5.75, 46.01], [-2.94, 3.48, 45.28], [-0.77, 1.82, 44.06], [1.37, 2.82, 43.35], [-3.21, 6.31, 43.18], [-2.52, 3.15, 42.98], [-0.4, 4.16, 42.26], [-13.78, 9.15, 40.94], [-3.86, 6.88, 40.23], [-3.21, 3.68, 40.1], [-0.02, 3.8, 39.96], [-0.4, 1.53, 39.25], [-3.48, 6.52, 37.93], [-3.86, 4.25, 37.22], [-0.67, 4.37, 37.08], [-0.02, 1.17, 36.95], [-5.64, 5.53, 36.24], [-3.51, 3.86, 34.91], [-1.46, 4.85, 34.18], [-0.69, 1.77, 33.93], [-5.31, 5.2, 33.93], [-3.2, 6.22, 33.29], [-1.3, 4.42, 31.79], [-1.64, 2.24, 31.0], [-10.88, 12.64, 30.91], [-2.95, 6.03, 30.96], [-3.55, 3.22, 29.66], [-6.0, 11.07, 46.84], [-6.44, 8.78, 46.38], [-10.93, 12.21, 46.4], [-12.78, 5.75, 46.01], [-8.18, 10.11, 45.28], [-6.01, 8.45, 44.06], [-3.87, 9.45, 43.35], [-13.51, 6.31, 43.18], [-7.76, 9.78, 42.98], [-5.64, 10.78, 42.26], [-3.48, 9.15, 40.94], [-14.16, 6.88, 40.23], [-8.45, 10.31, 40.1], [-5.26, 10.43, 39.96], [-5.64, 8.16, 39.25], [-13.78, 6.52, 37.93], [-9.1, 10.88, 37.22], [-5.91, 11.0, 37.08], [-5.26, 7.8, 36.95], [-10.88, 12.16, 36.24], [-8.7, 10.59, 34.94], [-6.58, 11.6, 34.29], [-5.93, 8.4, 34.15], [-10.4, 11.92, 33.89], [-13.38, 6.36, 33.33], [-6.03, 11.24, 32.12], [-6.59, 9.0, 31.41], [-6.07, 5.69, 31.11], [-12.87, 5.97, 31.05], [-8.32, 10.41, 31.07], [1.77, 7.76, 46.84], [1.33, 5.46, 46.38], [-3.16, 8.9, 46.4], [-5.01, 2.43, 46.01], [-0.41, 6.79, 45.28], [1.76, 5.14, 44.06], [3.9, 6.13, 43.35], [-5.74, 2.99, 43.18], [0.01, 6.46, 42.98], [2.13, 7.47, 42.26], [-11.25, 12.47, 40.94], [-6.39, 3.56, 40.23], [-0.67, 7.0, 40.1], [2.51, 7.11, 39.96], [2.13, 4.84, 39.25], [-6.01, 3.21, 37.93], [-1.32, 7.57, 37.22], [1.86, 7.69, 37.08], [2.51, 4.49, 36.95], [-3.11, 8.85, 36.24], [-0.98, 7.17, 34.91], [1.11, 8.21, 34.19], [1.79, 5.07, 33.94], [-2.75, 8.51, 33.94], [-5.72, 2.89, 33.26], [1.45, 7.95, 31.85], [0.85, 5.68, 31.14], [-13.42, 9.36, 30.61], [-5.56, 2.55, 30.94], [-0.9, 6.95, 30.5]], "largest_force_eV_per_A": 0.056}, "notes_on_the_results": {"warnings": ["In the slab of Nd₂O₂Se, the elements' potentials have shifted from the bulk's by amounts that differ by 0.35 eV, and their mean places its edges."]}, "run_times": ["structure search with the learned potential PET-MAD and D3 (252 atoms): 506 s on 16 vCPUs (AMD EPYC).", "r²SCAN+rVV10 potentials and edges of a bulk crystal in our DFT code, 2 runs (5 to 8 atoms): 5 to 9 s each on 16 vCPUs (AMD EPYC, Intel Xeon).", "HSE06 band edges of a bulk crystal in our DFT code (8 atoms): 12 s on 16 vCPUs (AMD EPYC).", "HSE06 band edges of a bulk crystal in our DFT code (5 atoms): 28 s on 16 vCPUs (AMD EPYC).", "r²SCAN+rVV10 relaxation of a slab in our DFT code, 4 runs (120 to 252 atoms): 201 to 3,615 s each on 16 vCPUs (AMD EPYC, Intel Xeon).", "r²SCAN+rVV10 single point of a slab in our DFT code (252 atoms): 588 s on 60 vCPUs (Intel Xeon).", "r²SCAN+rVV10 single point of a slab in our DFT code, 2 runs (120 to 132 atoms): 193 to 244 s each on 16 vCPUs (AMD EPYC, Intel Xeon)."]}